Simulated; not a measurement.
{"formula": "AgAsP2Se6", "space_group": "R-3", "property": "band gap", "method": {"name": "HSE06, without phonons or spin–orbit coupling, but for the values that name the coupling", "program": "dft", "known_error": "In our tests on 80 compounds of Cu or Ag, HSE06 missed the measured gap by 0.35 eV on average, and was usually too narrow."}, "notes": ["HSE06's band edges were sought on its k-mesh, at points where the ground state's bands lie at or near their edges, and where its own levels pointed to a narrower gap. So a place that symmetry doesn't fix is usually taken from those bands, and is only rough.", "Coordinates of k are in the reciprocal axes of the conventional cell."], "values": {"band_gap_eV": 1.86, "gap_type": "indirect", "valence_top_at": "Γ", "conduction_bottom_at": "near k = (0.3, 0.3, 0)", "least_direct_gap_eV": 1.92, "least_direct_gap_at": "Γ", "band_gap_with_spin_orbit_eV": 1.8}, "structure": {"cell": {"a": 6.45, "c": 40.553}, "sites": [["Ag", "6c", 0, 0, 0.0857], ["As", "6c", 0, 0, 0.4168], ["P", "6c", 0, 0, 0.2222], ["P", "6c", 0, 0, 0.2773], ["Se", "18f", 0.0029, 0.3559, 0.1271], ["Se", "18f", -0.0009, 0.6547, 0.0409]], "relaxed_in": "r²SCAN+rVV10", "starting_structure": "a guess, made by putting other elements into another crystal's structure, and relaxing or resizing it with learned potentials"}, "ground_state": {"method": "r²SCAN+rVV10", "program": "dft", "energy_above_hull_meV_per_atom": 0, "band_gap_eV": 1.46, "magnetic_order": "none"}, "notes_on_the_results": {"notes": ["The gap with spin–orbit coupling is HSE06's, less the 0.06 eV that the coupling takes from the gap in r²SCAN on this structure."]}, "run_times": {"this_property": ["HSE06 single point with band energies (20 atoms, 49 k-points, bands at 6 k-points): 48 s on 32 vCPUs (AMD EPYC).", "r²SCAN single point (20 atoms, 25 k-points): 11 s on 4 vCPUs (AMD EPYC).", "r²SCAN single point (20 atoms, 98 k-points): 7 s on 16 vCPUs (AMD EPYC).", "r²SCAN single point with band energies, 3 runs (20 atoms, 25 k-points): from 11 s (bands at 38 k-points) to 24 s (bands at 60 k-points) on 16 vCPUs (AMD EPYC), summing to 50 s.", "r²SCAN+SOC single point with band energies (20 atoms, 25 k-points, with a search for the band edges over many further k-points): 40 s on 16 vCPUs (AMD EPYC).", "Together these used 52 vCPU-minutes.", "Of these, the runs added for a study of the band edges with spin–orbit coupling (methods run: r²SCAN, r²SCAN+SOC) used 27 vCPU-minutes.", "A calculation may also rest on runs that weren't added for it."]}}